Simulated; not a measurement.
{"reaction": "WF6 + Ga(CH3)3 → W(CH3)F5 + Ga(CH3)2F", "what": "Exchange of ligands in the gas: F on W changes places with CH3 on the Ga of Ga(CH3)3.", "about": "One reaction of two uncharged molecules in the gas. The first is a precursor for atomic layer or chemical vapour deposition, a fragment of one or the product of its earlier exchanges, and the other a co-reactant, etchant, by-product or radical that it may meet. Such reactions run where doses overlap, and are only analogues of those on a surface. The reaction was listed by rule, so the same pair may react faster in another way, and its molecules may never have been made. Each is taken as a monomer, though some, such as BH3 and many of Al's, dimerise. Formulas show which atoms are joined, and no multiple bonds.", "method": {"program": "PySCF 2.15.1, in Gaussian basis sets with density fitting. Elements beyond Kr have scalar-relativistic core potentials, and lighter ones no relativity.", "search": "The learned potential OrbMol-v2 searched each molecule's shapes, conformers and spins. It sought the path from random guesses with the bonds half made, and by drawing the free molecules together, and followed each saddle down on both sides. Isomers of one complex are taken to interconvert freely.", "structures": "The lowest few forms of each molecule and the lowest path's saddles were relaxed in ωB97X-D3(BJ), in def2-TZVP with def2-SVP on C and H. So were that path's intermediates, and the reactants' complex and the deepest one where the potential binds them by over 34 kJ/mol, in one whole spin. That functional also gave the harmonic vibrations (by finite differences), the dipoles, the Mayer bond orders and the Hirshfeld charges, whose free atoms are spherical, spin-restricted Hartree–Fock ones. A structure that is marked as repeated is ωB97X-V's instead, as are its vibrations.", "energies": "Single points on those structures in def2-TZVPD, with no counterpoise correction. ωB97M-V is the main method, and each molecule has the spin that is lowest in it. Open shells are unrestricted, and so is a singlet saddle, pair's complex or molecule with a partly filled d shell, where ωB97X-D3(BJ) finds that lower. Those states were tested for stability only in that functional, from which the others start. The d⁰ molecules of Cr, Ru and Os were tested too, unless a doubt says otherwise, but are taken as open shells only where all four functionals prefer that by 8 kJ/mol or more, since exact exchange favours it. Other singlet molecules are restricted and untested. r²SCAN has no exact exchange, and usually puts barriers too low. Spin–orbit coupling is left out, but for the levels of free O, OH and halogen atoms, which are from separate first-order PBE0 runs in our DFT code.", "CCSD(T)": "On restricted Hartree–Fock orbitals with a frozen core, in def2-TZVPP, plus MP2's change on going to def2-QZVPP. It isn't extrapolated to a complete basis. Transition metals' outer s and p shells, and the d shells of Ga to Br and In to I, are correlated in these valence bases with no counterpoise correction, which overbinds their saddles and complexes (by up to 26 kJ/mol, or 39%, in a few tests in MP2).", "thermal_terms": "Ideal gases at 1 bar, of rigid rotors with unscaled harmonic vibrations, each in one conformer. The entropy of modes under about 100 cm⁻¹ is damped by Grimme's formula. All the methods share these terms.", "rates": "Transition-state theory from the free reactants over each saddle, with Eckart's tunnelling. That is in series with their meeting, as hard spheres 5 Å across, and with the products' parting, by detailed balance with such a meeting (or for a single product, with its falling apart at kT/h). They're forward rates, in the limit of high pressure, with any complex in a steady state. An error of 10 kJ/mol changes one eightfold at 300 °C. The shared entropies' error can be tenfold too, and isn't in the spread."}, "known_errors": ["Against measurements on small molecules, ωB97M-V missed three of our five marks. Its reaction enthalpies are off by 7 kJ/mol on average (8%) in 27 cases with no transition metal, which passed, and by 20 (24%) in 14 with one, which missed. Its 16 rates of abstraction are off threefold on average, which passed. Its 12 other rates are off twentyfold, and their changes between like cases by 106%, which missed. The worst are its only two of transition metals: Ti(NMe2)4 with NH3 is ten million times too slow, for no known reason, and Fe(CO)4 with H2, which changes spin, 20,000 times too fast. Its 20 activation energies are off by 7 kJ/mol (42%), which missed. In that order CCSD(T), which lacks that Ti case, is off by 6%, 16%, elevenfold, eightfold and 21%. Four more cases have no calculated rate. Nearly all the rates are of silanes and germanes, and none is of Mo, W, Ru, Rh or Ir, nor of an exchange between centres, a silylation, an addition to an oxo or a transfer of O.", "In 47 random cases with a rate, most of them small, a separate search from other random starts gave one over ten times higher in 1 (2%), by 300,000 times, and over ten times lower in 2.", "DFT refines only the potential's lowest saddle for a stage, unless that fails. "], "molecules": {"WF6": {"spin": "singlet", "reacting_bonds": ["W–F 1.84 Å, order 1.09"], "charges_e": ["W +0.99"], "dipole_D": 0.0, "symmetry_number": 24}, "Ga(CH3)3": {"spin": "singlet", "reacting_bonds": ["Ga–C 1.97 Å, order 1.03"], "charges_e": ["Ga +0.52"], "dipole_D": 0.0, "symmetry_number": 6}, "W(CH3)F5": {"spin": "singlet", "reacting_bonds": ["W–C 2.11 Å, order 1.09"], "charges_e": ["W +0.93"], "dipole_D": 1.99, "symmetry_number": 1}, "Ga(CH3)2F": {"spin": "singlet", "reacting_bonds": ["Ga–F 1.78 Å, order 0.93"], "charges_e": ["Ga +0.59"], "dipole_D": 2.86, "symmetry_number": 2}}, "reaction_enthalpy_at_298_K_kJ_mol": {"ωB97M-V": 40.8, "PW6B95-D3(BJ)": 37.4, "PBE0-D3(BJ)": 42.1, "r²SCAN-D4": 48.3, "CCSD(T)": 40.7, "range": "10.9 kJ/mol, 26% of their mean size", "signs": "agree"}, "of_which_zero_point_kJ_mol": 1.3, "reaction_entropy_at_298_K_J_mol_K": 34.0, "ωB97M-V_reaction_free_energy_at_1_bar_kJ_mol": {"100 °C": 28.2, "200 °C": 24.9, "300 °C": 21.5, "400 °C": 18.2}, "paths": [{"whole_spin": "singlet", "tries": 128, "path": "The lowest found. A lower one may exist.", "stages": [{"repeated": "So it was repeated in ωB97X-V, which gave any structure and vibrations here. ", "saddle_between": "the reactants' complex and the products' complex, by descents on the potential, whose saddle is like this one", "imaginary_mode_cm-1": "110i", "enthalpy_over_the_free_reactants_at_298_K_kJ_mol": {"ωB97M-V": 51.5, "PW6B95-D3(BJ)": 45.1, "PBE0-D3(BJ)": 53.3, "r²SCAN-D4": 40.0, "range": "13.3 kJ/mol, 28% of their mean size", "signs": "agree"}, "of_which_zero_point_kJ_mol": 7.6, "entropy_at_298_K_J_mol_K": -176.3, "parting": ["W–F 1.93 Å, order 0.78", "Ga–C 2.05 Å, order 0.75"], "forming": ["W–C 2.88 Å, order 0.34", "Ga–F 2.15 Å, order 0.18"], "charge_on_the_first_reactants_atoms_e": 0.02, "structure_Å": "W 0.00 0.00 0.00; F 0.68 0.46 1.64; F -0.79 1.64 -0.26; F -1.46 -0.31 1.08; F -0.76 -1.50 -0.74; F 0.32 0.26 -1.88; F 1.52 -1.04 -0.03; Ga 1.94 1.65 -2.09; C 2.18 1.88 -0.07; H 2.73 1.14 0.53; H 1.51 2.47 0.57; H 2.96 2.62 -0.37; C 0.96 3.14 -2.91; H 0.09 3.43 -2.29; H 1.61 4.03 -3.00; H 0.60 2.88 -3.92; C 3.28 0.45 -2.87; H 3.36 -0.48 -2.28; H 3.02 0.18 -3.91; H 4.27 0.93 -2.89"}], "lowest_complexes_found": [{"what": "the products' complex", "enthalpy_over_the_free_reactants_at_298_K_kJ_mol": {"ωB97M-V": -74.6, "PW6B95-D3(BJ)": -75.2, "PBE0-D3(BJ)": -59.2, "r²SCAN-D4": -66.2, "range": "16.0 kJ/mol, 23% of their mean size", "signs": "agree"}, "entropy_at_298_K_J_mol_K": -170.5, "parting": ["W–F 2.08 Å, order 0.51", "Ga–C 4.41 Å, order 0.00"], "forming": ["W–C 2.12 Å, order 1.08", "Ga–F 1.97 Å, order 0.41"], "other_bonds_between_the_two": ["F–Ga 2.00 Å, order 0.36"], "charge_on_the_first_reactants_atoms_e": -0.24}]}], "rates": {"°C": [100, 200, 300, 400], "log10_rate_constant_cm3_per_molecule_and_s": {"ωB97M-V": [-22.9, -21.2, -20.1, -19.2], "PW6B95-D3(BJ)": [-22.0, -20.5, -19.5, -18.7], "PBE0-D3(BJ)": [-23.1, -21.4, -20.2, -19.4], "r²SCAN-D4": [-21.3, -19.9, -19.0, -18.3], "range": [1.8, 1.5, 1.2, 1.1]}, "ωB97M-V_log10_chance_per_collision": [-13.3, -11.6, -10.5, -9.7], "ωB97M-V_limited_at_300_°C_by": "a saddle", "ωB97M-V_tunnelling_factor_at_the_highest_saddle": [1.0, 1.0, 1.0, 1.0]}, "run_times": ["search over shapes, conformers and spins, with the learned potential OrbMol-v2, 4 runs (7 to 13 atoms): 19 to 27 s each on 4 vCPUs (AMD EPYC, Intel Xeon).", "ωB97X-D3(BJ) relaxations and vibrations, and single points in four functionals, in PySCF, 2 runs (7 to 10 atoms): 278 to 525 s each on 8 vCPUs (AMD EPYC).", "ωB97X-D3(BJ) relaxations and vibrations, and single points in four functionals, in PySCF, 2 runs (10 to 13 atoms): 203 to 341 s each on 4 vCPUs (AMD EPYC, Intel Xeon).", "search for a reaction's path, with the learned potential OrbMol-v2, 2 runs (20 atoms): 737 to 743 s each on 16 vCPUs (AMD EPYC).", "ωB97X-D3(BJ) saddle search and vibrations, and single points in four functionals, in PySCF (20 atoms): 9,151 s on 16 vCPUs (AMD EPYC).", "ωB97X-V saddle search and vibrations, and single points in four functionals, in PySCF (20 atoms): 2,993 s on 32 vCPUs (AMD EPYC).", "ωB97X-D3(BJ) relaxation of a complex, its vibrations, and single points in four functionals, in PySCF (20 atoms): 2,658 s on 16 vCPUs (AMD EPYC).", "CCSD(T) in a triple-zeta basis, and MP2 in that and a quadruple-zeta one, in PySCF, 2 runs (7 to 10 atoms): 630 to 1,614 s each on 16 vCPUs (AMD EPYC).", "CCSD(T) in a triple-zeta basis, and MP2 in that and a quadruple-zeta one, in PySCF, 2 runs (10 to 13 atoms): 202 to 567 s each on 8 vCPUs (AMD EPYC, Intel Xeon)."]}